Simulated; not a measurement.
{"formula": "GeTaF7", "space_group": "P2_1", "property": "effective masses", "method": {"name": "r²SCAN+rVV10 without spin–orbit coupling or phonons, as the bare bands' conductivity masses, averaged over each edge's carriers at 300 K", "program": "The DFT code and BoltzTraP2 26.3.1"}, "notes": ["The layers lie in the bc plane.", "A carrier's mass is the harmonic mean over directions.", "The distance to the next band is the least at one k-point, among the states within 0.1 eV of the edge.", "Spin–orbit coupling on its heavy atoms can change the masses markedly.", "Coordinates of k are in the reciprocal axes of the conventional cell.", "The remaining notes are on the crystal's structure and ground state.", "The gap of a halide in r²SCAN+rVV10 is typically 25 to 35% too narrow, by our tests."], "caution": "Some of these results are doubtful; see the notes after them.", "values": {"electron_mass_mₑ": 9.0, "electron_masses_by_direction_mₑ": {"at 20° from the normal to the bc plane": 6.8, "along b": 8.6, "at 15° from [10−1]": 14}, "electron_mass_within_layers_mₑ": 10, "electron_density_of_states_mass_mₑ": 9.1, "effective_density_of_conduction_states_at_300_K_per_cm3": 6.9e+20, "conduction_bottom_at": "near k = (0.46, 0, −0.39)", "distance_to_the_next_conduction_band_eV": 0.0, "hole_mass_mₑ": 5.0, "hole_masses_by_direction_mₑ": {"at 25° from [10−1]": 3.2, "along b": 6.7, "at 8° from [101]": 7.2}, "hole_mass_within_layers_mₑ": 6.0, "hole_density_of_states_mass_mₑ": 9.2, "effective_density_of_valence_states_at_300_K_per_cm3": 7e+20, "valence_top_at": "near k = (0.05, 0.14, −0.42)", "distance_to_the_next_valence_band_eV": 0.0}, "structure": {"cell": {"a": 4.871, "b": 7.359, "c": 6.556, "beta": 93.13}, "sites": [["Ge", "2a", 0.0981, 0, 0.1735], ["Ta", "2a", 0.4568, 0.4606, 0.2991], ["F", "2a", 0.1553, 0.4478, 0.4634], ["F", "2a", 0.1969, 0.6088, 0.137], ["F", "2a", 0.2188, 0.2554, 0.1529], ["F", "2a", 0.306, 0.7593, 0.6815], ["F", "2a", 0.3282, 0.1691, 0.6996], ["F", "2a", 0.3783, 0.9759, 0.403], ["F", "2a", 0.3959, 0.9479, -0.0052]], "relaxed_in": "r²SCAN+rVV10", "starting_structure": "a guess, made by putting other elements into another crystal's structure, and relaxing or resizing it with learned potentials"}, "ground_state": {"method": "r²SCAN+rVV10", "program": "dft", "energy_above_hull_meV_per_atom": 0, "magnetic_order": "none"}, "notes_on_the_results": {"on_the_method": {"known_error": "We have no test on bands as narrow as its electrons' and holes', whose masses depend strongly on the functional, and whose real carriers often hop as small polarons."}}, "run_times": {"this_property": ["r²SCAN+rVV10 single point with band energies, 6 runs (18 atoms, 45 k-points): from 14 s (bands at 72 k-points) to 35 s (bands at 255 k-points) on 16 vCPUs (AMD EPYC), summing to 2.6 min.", "r²SCAN+rVV10 single point with band energies (18 atoms, 45 k-points, bands at 2 k-points): 14 s on 4 vCPUs (AMD EPYC).", "BoltzTraP2, band interpolation and Boltzmann transport (18 atoms, 6 bands, 686 irreducible k-points): 36 s on 4 vCPUs (AMD EPYC).", "Together these used 44 vCPU-minutes."]}}